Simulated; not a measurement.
{"series": "XPS lines: the As vacancy in a stack of Al₂O₃ on cation-terminated In₀.₅Ga₀.₅As(001), by its depth at interface 2, the lower cation-terminated (001) face of In₀.₅Ga₀.₅As under Al₂O₃", "what_changes": "its depth. The atom with the hole differs too, as each member says", "about": "These values are gathered from the members' own records, and the series may have further members that aren't given here. A pair of members is compared in the methods that have both. The methods disagree on it if two put it in opposite orders, each by more than any stated margin, and it's otherwise too close to tell if one is within that margin. Signs are counted likewise. A percentage is null where the mean size is within the margin. Agreement between methods doesn't show that they're right.", "quantities": [{"quantity": "the change that the defect makes in an atom's Ga 2p binding energy, in eV, with the defect in charge +1", "methods_and_checks": ["XPS binding energies by ΔSCF in VASP 6.6.1, with plane waves to 420 eV and PAW potentials, in the screened hybrid HSE06, the meta-GGA r²SCAN and the GGA PBEsol, each self-consistent. A binding energy is the total energy with one core electron taken from one atom, less the ground state's, with the atoms held. The valence electrons relax about the hole. The hole is spherical and has no spin, and the other core electrons are frozen, so there are no multiplets, spin–orbit splittings, satellites or widths. The structures were relaxed beforehand in our DFT code's HSE06. The runs have the one k-point (¼, ¼, ¼). The electron leaves the cell, and the hole's periodic images are removed by this study's own solution of Komsa and Pasquarello's model, with the layers' calculated optical permittivities. That leaves a lone hole at its nearest interface, with the thick layer on each side going on for ever, and with any layer of under 8.5 Å between them as it is. No layer has free carriers. The defect has the lowest form that a search found near its site, from starts that were built by rule or proposed by learned potentials. It's named as it was built, and its bonds show what it became. Only a few of the added and near atoms have a hole. Most near ones were picked for a bond to an added atom or for the largest change of their potential in our DFT code, so they aren't typical. Each charge has the spin that a search for lower electronic states found in our DFT code, and keeps it with the hole. Of the charges that stayed at the defect, those given are up to three that HSE06 has lowest as the Fermi level crosses the gap of In₀.₅Ga₀.₅As, with the one at its top, and the neutral one of a bare O vacancy. None under −4 was tried, and those over +4 only for some impurities and added protons. The defect's own images are removed by that model too, with static permittivities, and its cell is lined up with the clean stack at the far atoms. Each binding energy is calculated as a difference from the same line in a gas. A shift uses no measured value. The valence edge of In₀.₅Ga₀.₅As is its bulk's, at the layer's middle in the clean stack, in each functional's own bands, and a crystal's includes spin–orbit coupling. Its distance from this cell's last filled level is our DFT code's, with r²SCAN's for PBEsol. A measurement from the Fermi level is higher by that level's height over the edge. Against measurements, this study's HSE06 values (r²SCAN's at metals) were off on average by 0.32 eV (28.4%) in 55 shifts of atoms at interfaces or defects (with the right sign in 50 of the 51 of 0.3 eV or more), 0.33 eV (12.1%) in 16 shifts between layers (with the right sign in 16 of the 16 of 0.3 eV or more) and 0.42 eV (42% of a typical shift of 1 eV) in 38 lines counted from another element's or from a metal's Fermi level. Our marks are 25% with nine right signs in ten for each of the first two groups, and 0.5 eV for the third. By those, the first misses. Without GeO₂'s values, whose miss led us to change Ge's PAW file, the first group was 0.29 eV (26.6%) off, and the first misses. 49 more measured values have no calculated one. A measured peak's assignment to a bonding is itself often inferred, and some were measured on another shell, as Ga's and Ge's 3d. Of the shifts in the first two groups, Ga's 6 were 0.39 eV (55%) off, too small. As a test of the frozen core, HSE06's shifts between gas molecules were set against all-electron ΔSCF in PySCF: Ga 2p was, on average over 2 shifts, 0.08 eV (5%) too large. Each value is one atom's, in one small model, and atoms of one bonding differ by a few tenths of an eV in a glass. The core is frozen but for the hole."], "members": [{"member": "a vacancy of As (built at As13), 1.9 Å into the In₀.₅Ga₀.₅As from interface 2: Ga22, 3.2 Å from the defect's centre, with bonds to three As", "HSE06": 0.59, "r²SCAN": 0.52, "PBEsol": 0.47}, {"member": "a vacancy of As (built at As31), 4.8 Å into the In₀.₅Ga₀.₅As from interface 2: Ga22, 3.1 Å from the defect's centre, with bonds to three As", "HSE06": 0.73, "r²SCAN": 0.63, "PBEsol": 0.52}, {"member": "a vacancy of As (built at As45), 7.9 Å into the In₀.₅Ga₀.₅As from interface 2: Ga38, 3.1 Å from the defect's centre, with bonds to three As", "HSE06": 0.74, "r²SCAN": 0.65, "PBEsol": 0.55}], "agreement": {"margin": 0.1, "all methods": {"on_each_member's_sign": {"agree": 3, "disagree": 0}, "on_each_pair's_order": {"agree": 0, "disagree": 0, "too_close_to_tell": 3}}, "r²SCAN against HSE06": {"on_each_member's_sign": {"agree": 3, "disagree": 0}, "on_each_pair's_order": {"agree": 2, "disagree": 0, "too_close_to_tell": 1}, "mean_difference": -0.0867, "mean_absolute_difference_as_percent_of_the_mean_size": 12.6, "mean_absolute_difference_in_changes_between_members_as_percent_of_their_mean_size": 20.0}, "PBEsol against HSE06": {"on_each_member's_sign": {"agree": 3, "disagree": 0}, "on_each_pair's_order": {"agree": 0, "disagree": 0, "too_close_to_tell": 3}, "mean_difference": -0.173, "mean_absolute_difference_as_percent_of_the_mean_size": 25.2, "mean_absolute_difference_in_changes_between_members_as_percent_of_their_mean_size": 60.0}}}, {"quantity": "the change that the defect makes in an atom's In 3d binding energy, in eV, with the defect in charge +1", "methods_and_checks": ["XPS binding energies by ΔSCF in VASP 6.6.1, with plane waves to 420 eV and PAW potentials, in the screened hybrid HSE06, the meta-GGA r²SCAN and the GGA PBEsol, each self-consistent. A binding energy is the total energy with one core electron taken from one atom, less the ground state's, with the atoms held. The valence electrons relax about the hole. The hole is spherical and has no spin, and the other core electrons are frozen, so there are no multiplets, spin–orbit splittings, satellites or widths. The structures were relaxed beforehand in our DFT code's HSE06. The runs have the one k-point (¼, ¼, ¼). The electron leaves the cell, and the hole's periodic images are removed by this study's own solution of Komsa and Pasquarello's model, with the layers' calculated optical permittivities. That leaves a lone hole at its nearest interface, with the thick layer on each side going on for ever, and with any layer of under 8.5 Å between them as it is. No layer has free carriers. The defect has the lowest form that a search found near its site, from starts that were built by rule or proposed by learned potentials. It's named as it was built, and its bonds show what it became. Only a few of the added and near atoms have a hole. Most near ones were picked for a bond to an added atom or for the largest change of their potential in our DFT code, so they aren't typical. Each charge has the spin that a search for lower electronic states found in our DFT code, and keeps it with the hole. Of the charges that stayed at the defect, those given are up to three that HSE06 has lowest as the Fermi level crosses the gap of In₀.₅Ga₀.₅As, with the one at its top, and the neutral one of a bare O vacancy. None under −4 was tried, and those over +4 only for some impurities and added protons. The defect's own images are removed by that model too, with static permittivities, and its cell is lined up with the clean stack at the far atoms. Each binding energy is calculated as a difference from the same line in a gas. A shift uses no measured value. The valence edge of In₀.₅Ga₀.₅As is its bulk's, at the layer's middle in the clean stack, in each functional's own bands, and a crystal's includes spin–orbit coupling. Its distance from this cell's last filled level is our DFT code's, with r²SCAN's for PBEsol. A measurement from the Fermi level is higher by that level's height over the edge. Against measurements, this study's HSE06 values (r²SCAN's at metals) were off on average by 0.32 eV (28.4%) in 55 shifts of atoms at interfaces or defects (with the right sign in 50 of the 51 of 0.3 eV or more), 0.33 eV (12.1%) in 16 shifts between layers (with the right sign in 16 of the 16 of 0.3 eV or more) and 0.42 eV (42% of a typical shift of 1 eV) in 38 lines counted from another element's or from a metal's Fermi level. Our marks are 25% with nine right signs in ten for each of the first two groups, and 0.5 eV for the third. By those, the first misses. Without GeO₂'s values, whose miss led us to change Ge's PAW file, the first group was 0.29 eV (26.6%) off, and the first misses. 49 more measured values have no calculated one. A measured peak's assignment to a bonding is itself often inferred, and some were measured on another shell, as Ga's and Ge's 3d. Of the shifts in the first two groups, In's 2 were 0.20 eV (41%) off, too small. As a test of the frozen core, HSE06's shifts between gas molecules were set against all-electron ΔSCF in PySCF: In 3d was, in one shift, within 0.01 eV (1%). Each value is one atom's, in one small model, and atoms of one bonding differ by a few tenths of an eV in a glass. The core is frozen but for the hole."], "members": [{"member": "a vacancy of As (built at As13), 1.9 Å into the In₀.₅Ga₀.₅As from interface 2: In21, 3.1 Å from the defect's centre, with bonds to three As", "HSE06": 0.65, "r²SCAN": 0.58, "PBEsol": 0.51}, {"member": "a vacancy of As (built at As31), 4.8 Å into the In₀.₅Ga₀.₅As from interface 2: In37, 2.2 Å from the defect's centre, with bonds to three As and one In", "HSE06": 0.23, "r²SCAN": 0.17, "PBEsol": 0.13}, {"member": "a vacancy of As (built at As45), 7.9 Å into the In₀.₅Ga₀.₅As from interface 2: In37, 2.1 Å from the defect's centre, with bonds to three As and one In", "HSE06": 0.2, "r²SCAN": 0.15, "PBEsol": 0.1}], "agreement": {"margin": 0.1, "all methods": {"on_each_member's_sign": {"agree": 2, "disagree": 0, "too_close_to_tell": 1}, "on_each_pair's_order": {"agree": 2, "disagree": 0, "too_close_to_tell": 1}}, "r²SCAN against HSE06": {"on_each_member's_sign": {"agree": 3, "disagree": 0}, "on_each_pair's_order": {"agree": 2, "disagree": 0, "too_close_to_tell": 1}, "mean_difference": -0.06, "mean_absolute_difference_as_percent_of_the_mean_size": 16.7, "mean_absolute_difference_in_changes_between_members_as_percent_of_their_mean_size": 4.4}, "PBEsol against HSE06": {"on_each_member's_sign": {"agree": 2, "disagree": 0, "too_close_to_tell": 1}, "on_each_pair's_order": {"agree": 2, "disagree": 0, "too_close_to_tell": 1}, "mean_difference": -0.113, "mean_absolute_difference_as_percent_of_the_mean_size": 31.5, "mean_absolute_difference_in_changes_between_members_as_percent_of_their_mean_size": 8.9}}}, {"quantity": "the change that the defect makes in an atom's As 3d binding energy, in eV, with the defect in charge +1", "methods_and_checks": ["XPS binding energies by ΔSCF in VASP 6.6.1, with plane waves to 420 eV and PAW potentials, in the screened hybrid HSE06, the meta-GGA r²SCAN and the GGA PBEsol, each self-consistent. A binding energy is the total energy with one core electron taken from one atom, less the ground state's, with the atoms held. The valence electrons relax about the hole. The hole is spherical and has no spin, and the other core electrons are frozen, so there are no multiplets, spin–orbit splittings, satellites or widths. The structures were relaxed beforehand in our DFT code's HSE06. The runs have the one k-point (¼, ¼, ¼). The electron leaves the cell, and the hole's periodic images are removed by this study's own solution of Komsa and Pasquarello's model, with the layers' calculated optical permittivities. That leaves a lone hole at its nearest interface, with the thick layer on each side going on for ever, and with any layer of under 8.5 Å between them as it is. No layer has free carriers. The defect has the lowest form that a search found near its site, from starts that were built by rule or proposed by learned potentials. It's named as it was built, and its bonds show what it became. Only a few of the added and near atoms have a hole. Most near ones were picked for a bond to an added atom or for the largest change of their potential in our DFT code, so they aren't typical. Each charge has the spin that a search for lower electronic states found in our DFT code, and keeps it with the hole. Of the charges that stayed at the defect, those given are up to three that HSE06 has lowest as the Fermi level crosses the gap of In₀.₅Ga₀.₅As, with the one at its top, and the neutral one of a bare O vacancy. None under −4 was tried, and those over +4 only for some impurities and added protons. The defect's own images are removed by that model too, with static permittivities, and its cell is lined up with the clean stack at the far atoms. Each binding energy is calculated as a difference from the same line in a gas. A shift uses no measured value. The valence edge of In₀.₅Ga₀.₅As is its bulk's, at the layer's middle in the clean stack, in each functional's own bands, and a crystal's includes spin–orbit coupling. Its distance from this cell's last filled level is our DFT code's, with r²SCAN's for PBEsol. A measurement from the Fermi level is higher by that level's height over the edge. Against measurements, this study's HSE06 values (r²SCAN's at metals) were off on average by 0.32 eV (28.4%) in 55 shifts of atoms at interfaces or defects (with the right sign in 50 of the 51 of 0.3 eV or more), 0.33 eV (12.1%) in 16 shifts between layers (with the right sign in 16 of the 16 of 0.3 eV or more) and 0.42 eV (42% of a typical shift of 1 eV) in 38 lines counted from another element's or from a metal's Fermi level. Our marks are 25% with nine right signs in ten for each of the first two groups, and 0.5 eV for the third. By those, the first misses. Without GeO₂'s values, whose miss led us to change Ge's PAW file, the first group was 0.29 eV (26.6%) off, and the first misses. 49 more measured values have no calculated one. A measured peak's assignment to a bonding is itself often inferred, and some were measured on another shell, as Ga's and Ge's 3d. Of the shifts in the first two groups, As's 2 were 0.53 eV (54%) off. As a test of the frozen core, HSE06's shifts between gas molecules were set against all-electron ΔSCF in PySCF: As 3d was, in one shift, 0.16 eV (4%) too large. Each value is one atom's, in one small model, and atoms of one bonding differ by a few tenths of an eV in a glass. The core is frozen but for the hole."], "members": [{"member": "a vacancy of As (built at As31), 4.8 Å into the In₀.₅Ga₀.₅As from interface 2: As32, 4.0 Å from the defect's centre, with bonds to two Ga and two In", "HSE06": 0.45, "r²SCAN": 0.42, "PBEsol": 0.36}, {"member": "a vacancy of As (built at As45), 7.9 Å into the In₀.₅Ga₀.₅As from interface 2: As48, 4.0 Å from the defect's centre, with bonds to two Ga and two In", "HSE06": 0.42, "r²SCAN": 0.41, "PBEsol": 0.34}], "agreement": {"margin": 0.1, "all methods": {"on_each_member's_sign": {"agree": 2, "disagree": 0}, "on_each_pair's_order": {"agree": 0, "disagree": 0, "too_close_to_tell": 1}}, "r²SCAN against HSE06": {"on_each_member's_sign": {"agree": 2, "disagree": 0}, "on_each_pair's_order": {"agree": 0, "disagree": 0, "too_close_to_tell": 1}, "mean_difference": -0.02, "mean_absolute_difference_as_percent_of_the_mean_size": 4.6, "mean_absolute_difference_in_changes_between_members_as_percent_of_their_mean_size": null}, "PBEsol against HSE06": {"on_each_member's_sign": {"agree": 2, "disagree": 0}, "on_each_pair's_order": {"agree": 0, "disagree": 0, "too_close_to_tell": 1}, "mean_difference": -0.085, "mean_absolute_difference_as_percent_of_the_mean_size": 19.5, "mean_absolute_difference_in_changes_between_members_as_percent_of_their_mean_size": null}}}]}